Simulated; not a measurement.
{"step": "CH3CH2CH2C* → CH3CH2CHC* + H*", "face": "Rh(100)", "method": "r²SCAN+rVV10 single points in two plane-wave PAW programs, our DFT code and VASP 6.6.1 (at 600 eV, mostly on its GW or hard potentials, with real-space projectors and from a rough start in RPBE), on a saddle and the minima on its two sides, as rev-vdW-DF2 made them from a learned potential's path. They share the slab of 80 atoms, the k-mesh and the smearing. Both values are without spin, so that they can be compared. rev-vdW-DF2 found no moment at the saddle, though r²SCAN may have a lower, magnetic state. The minima needn't be the lowest states of the reactants and products, and a star marks what is adsorbed. This tests the programs, and says nothing of the functional's own error.", "bonded": {"before": "C to 4 Rh", "top": "C to 4 Rh; C to 1 Rh; H to 1 Rh", "after": "C to 4 Rh; C to 1 Rh; H to 2 Rh"}, "top_above_the_minimum_before_it_eV": {"our DFT code": 0.518, "VASP": 0.515, "difference": "0.003 eV, 0.6% of their mean size"}, "top_above_the_minimum_after_it_eV": {"our DFT code": 0.632, "VASP": 0.633, "difference": "0.001 eV, 0.2% of their mean size"}, "run_times": ["r²SCAN+rVV10 single point on a slab in our DFT code, with a search for lower electronic states, 3 runs (91 atoms): 297 to 384 s each on 16 vCPUs (AMD EPYC, Intel Xeon)."]}